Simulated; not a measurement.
{"material": "P-3m1 Ta₂C(0001) on F-43m ErAuSn(110)", "family": "metals on semiconductors and insulators", "design": {"substrate": "ErAuSn", "film": "Ta2C", "fit": 1}, "method": "One abrupt interface between two stoichiometric slabs in vacuum, at 0 K, with the film strained to the substrate. Indices are on the axes of each space group's standard setting. Each crystal was relaxed beforehand in r²SCAN+rVV10 in VASP. The learned potential PET-MAD ranked its faces and endings, and with D3 chose the arrangement, and but for magnetic metals and some other magnets set the film's thinning and inner displacements and each slab's far face, which DFT holds as they are. r²SCAN+rVV10 in our DFT code (PAW, 480 eV, dipole correction) relaxed up to 6 Å on each side of the interface, and the same atoms of each slab alone, for up to three pairs of endings. The values are those of the pair with the highest work of separation less the cost of its two cuts, which is the potential's less what the bare slabs gain in DFT. Band edges are those of the unstrained bulk crystals in HSE06, plus any spin–orbit shift from r²SCAN in VASP, lined up by the atoms' potentials in each slab's middle, and followed to the interface along any field there.", "check_against_measurements": {"summary": "The barriers were compared with published measurements on 249 pairs, whatever face was measured and with a pair's two barriers related by its measured gap, and were 0.45 eV off for electrons and 0.53 for holes (root mean square), with the largest misses on wide gaps. Their differences between two substrates under one metal beat predicting none, though for electrons only narrowly without the gaps of over 5 eV, but those between two metals on one substrate didn't: they were 0.44 eV off against 0.38, though 70% of those measured at 0.2 eV or more had the right sign. The works were compared with those of 62 pairs, mostly from liquid drops on ceramics or glass and then raised by 28% (the median by which the solid metals' calculated surface energies exceed their liquids' measured surface tensions), and were 0.76 J/m² too high on average, most of all on nitrides, SiC and diamond, and their differences were worse than predicting none (1.04 against 0.54 J/m²). The dipole is unchecked. Where two metals' barriers were calculated to differ by 0.65 eV or more, the measured difference was typically a third of that, so a ranking of metals is the calculation's, and may not hold in real contacts. The 25 electron barriers that were calculated at 0.6 eV or less, with 1.5 eV or more for holes, were 0.5 eV too low on average. About a fifth of the library was added after this comparison: most of its magnets, ordered alloys and semimetals, every crystal of over 24 atoms, and those with Pr, Nd or a noble gas. Eleven electron barriers with those metals, seven of them Cr's, were then 0.77 eV off, or 0.43 without Cr on BN, which was 2.2 eV too low. Three more were stopped unfinished.", "properties": {"electron barrier": {"bar": "missed, with an error in a change of substrate of 0.63 eV, against a bar of 0.40 and 1.31 for predicting no change", "least_change_taken_as_resolved": "0.65 eV"}, "hole barrier": {"bar": "missed, with an error in a change of substrate of 0.80 eV, against a bar of 0.40 and 1.71 for predicting no change", "least_change_taken_as_resolved": "0.8 eV"}}, "failed": {"a barrier's change between two metals on one substrate": "an error of 0.44 eV, against a bar of 0.40 and 0.38 for predicting no change", "work of separation": "an error in a change of 1.04 J/m², against a bar of 0.45 and 0.54 for predicting no change"}}, "known_limit": "Against measurements of liquid metals on crystals with a gap, this method's works of separation did worse than predicting no change. They are those of ideal, clean faces, and can be many times the measured ones, above all on diamond, SiC and nitrides. Where our DFT code holds a lanthanide's 4f shell in the core, it uses pslibrary's PAW files with an added f projector. That projector was set by agreement with VASP, so a repeat in VASP isn't wholly independent.", "warnings": ["The 4f electrons of Er are held in the core, as for a trivalent atom, by pslibrary's PAW files with an added f projector that was set by agreement with VASP.", "Nothing tests how far the two crystals would react in time, or whether this interface could be grown. Other faces, endings or oxygen contents can give very different values."], "caution": "Some of these results are doubtful; see the notes after them.", "substrate": {"formula": "ErAuSn", "space_group": "F-43m", "lattice_lengths_A": [6.618, 6.618, 6.618], "face": "(110)", "cells_in_the_ending": 1, "outer_planes_before_relaxing": "ErAuSn, ErAuSn at 2.3 Å", "on_the_relaxed_bare_face": "each element's outermost atom lies at a depth of 0.0 Å for Sn, 0.2 Å for Er and 0.3 Å for Au", "hse06_gap_eV": 0.03, "r2scan_rvv10_gap_without_spin_orbit_coupling_eV": 0.1, "spin_orbit_coupling_included": true, "bare_ionisation_energy_eV": 3.96, "bare_electron_affinity_eV": 3.93}, "film": {"formula": "Ta2C", "space_group": "P-3m1", "lattice_lengths_A": [3.103, 3.103, 4.935], "face": "(0001)", "cells_in_the_ending": 1, "outer_planes_before_relaxing": "Ta, C at 1.3 Å, Ta at 2.5 Å", "on_the_relaxed_bare_face": "each element's outermost atom lies at a depth of 0.0 Å for Ta and 1.2 Å for C", "note": "The lattice lengths are the unstrained crystal's, and the bare levels the strained film's.", "bare_work_function_eV": 5.04}, "fit": "11 cells of Ta₂C(0001) on 3 of ErAuSn(110), with [5-4-10] along [1-1-2], in 92.9 Å² and 189 atoms; the film is strained by +3.9% and −2.5% in the plane and −0.2% along its normal", "values": {"electron_barrier_eV": 0.07, "hole_barrier_eV": -0.04, "work_of_separation_J_per_m2": 3.5, "shortest_distance_across_A": 2.79, "interface_dipole_eV": 1.04}, "standard_errors": {"electron_barrier_eV": 0.2, "hole_barrier_eV": 0.2, "interface_dipole_eV": 0.2}, "definitions": {"electron_barrier_eV": "The substrate's conduction edge less the Fermi level.", "hole_barrier_eV": "The Fermi level less the substrate's valence edge.", "work_of_separation_J_per_m2": "The energy to part the interface into two relaxed slabs, with the film still strained.", "shortest_distance_across_A": "The shortest distance between an atom of the substrate and one of the film.", "interface_dipole_eV": "How far joining raises the film's levels against the substrate's, from where a common vacuum level puts them.", "standard_errors": "Rough allowances for tied endings, a field in a slab, charge in r²SCAN's bands or a semimetal's gap on the k-mesh. They aren't statistical, and leave out the method's own error."}, "search": ["the learned potential PET-MAD, with D3's dispersion, relaxed 32 placings, and has a work of separation of 3.52 J/m² for this one", "ErAuSn ends, before relaxing and in one cell of its face, in ErAuSn, ErAuSn at 2.3 Å", "Ta₂C ends, before relaxing and in one cell of its face, in Ta, C at 1.3 Å, Ta at 2.5 Å", "the potential has no spin, and was given Y in place of Er"], "other_endings": [], "bonding": "shortest distance across 2.79 Å (Ta–Au, the film's atom first); contacts within 1.17 times their covalent radii and 0.7 Å of both atoms' shortest: Ta–Au 9.7 per nm² at 2.79–3.45 Å, Ta–Sn 7.5 per nm² at 2.83–3.12 Å, Ta–Er 8.6 per nm² at 3.03–3.48 Å", "structure": {"cell_A": [[4.679, 6.618, 0.0], [-9.359, 6.618, 0.0], [0.0, 0.0, 50.4]], "symbols": "Er Au Sn Er Au Sn Er Au Sn Er Au Sn Er Au Sn Er Au Sn Er Au Sn Er Au Sn Er Au Sn Er Au Sn Er Au Sn Er Au Sn Er Au Sn Er Au Sn Er Au Sn Er Au Sn Er Au Sn Er Au Sn Er Au Sn Er Au Sn Er Au Sn Er Au Sn Er Au Sn Er Au Sn Er Au Sn Er Au Sn Er Au Sn Er Au Sn Er Au Sn Er Au Sn Ta C Ta Ta C Ta Ta C Ta Ta C Ta Ta C Ta Ta C Ta Ta C Ta Ta C Ta Ta C Ta Ta C Ta Ta C Ta Ta C Ta Ta C Ta Ta C Ta Ta C Ta Ta C Ta Ta C Ta Ta C Ta Ta C Ta Ta C Ta Ta C Ta Ta C Ta Ta C Ta Ta C Ta Ta C Ta Ta C Ta Ta C Ta Ta C Ta Ta C Ta Ta C Ta Ta C Ta Ta C Ta Ta C Ta", "substrate_atoms": 90, "positions_from_the_learned_potential_A": [[-2.34, 9.95, 7.3], [-4.68, 8.14, 7.28], [-2.34, 6.57, 7.1], [-4.68, 6.65, 9.63], [-7.02, 4.99, 9.66], [-4.68, 9.95, 9.64], [-2.34, 9.93, 12.03], [-4.68, 8.27, 12.03], [-2.34, 6.62, 12.03], [-4.68, 6.62, 14.37], [-7.02, 4.96, 14.37], [-4.68, 9.93, 14.37], [-2.34, 9.93, 16.71], [-4.68, 8.27, 16.71], [-2.34, 6.62, 16.71], [-4.68, 6.62, 19.05], [-7.02, 4.96, 19.05], [-4.68, 9.93, 19.05], [-2.34, 9.93, 21.39], [-4.68, 8.27, 21.39], [-2.34, 6.62, 21.39], [-4.68, 6.62, 23.73], [-2.34, 11.58, 23.73], [-4.68, 9.93, 23.73], [-2.35, 9.94, 26.11], [-4.7, 8.29, 26.06], [-2.35, 6.6, 26.1], [-4.71, 6.53, 28.31], [-2.26, 11.35, 28.69], [-4.64, 9.66, 28.61], [2.34, 3.33, 7.3], [-0.0, 1.53, 7.28], [-7.02, 6.57, 7.1], [0.0, 0.03, 9.63], [2.34, 4.99, 9.66], [-0.0, 3.33, 9.64], [2.34, 3.31, 12.03], [0.0, 1.65, 12.03], [-7.02, 6.62, 12.03], [0.0, 0.0, 14.37], [2.34, 4.96, 14.37], [0.0, 3.31, 14.37], [2.34, 3.31, 16.71], [0.0, 1.65, 16.71], [-7.02, 6.62, 16.71], [0.0, 0.0, 19.05], [2.34, 4.96, 19.05], [0.0, 3.31, 19.05], [2.34, 3.31, 21.39], [0.0, 1.65, 21.39], [-7.02, 6.62, 21.39], [0.0, 0.0, 23.73], [2.34, 4.96, 23.73], [0.0, 3.31, 23.73], [2.32, 3.35, 26.17], [0.0, 1.67, 26.09], [-7.02, 6.58, 26.08], [-4.56, 13.09, 28.33], [2.37, 4.9, 28.72], [-0.08, 3.18, 28.57], [-2.34, 3.33, 7.3], [-0.0, 8.14, 7.28], [2.34, 6.57, 7.1], [0.0, 6.65, 9.63], [-2.34, 4.99, 9.66], [-4.68, 3.33, 9.64], [-2.34, 3.31, 12.03], [0.0, 8.27, 12.03], [2.34, 6.62, 12.03], [0.0, 6.62, 14.37], [-2.34, 4.96, 14.37], [-4.68, 3.31, 14.37], [-2.34, 3.31, 16.71], [0.0, 8.27, 16.71], [2.34, 6.62, 16.71], [0.0, 6.62, 19.05], [-2.34, 4.96, 19.05], [-4.68, 3.31, 19.05], [-2.34, 3.31, 21.39], [0.0, 8.27, 21.39], [2.34, 6.62, 21.39], [0.0, 6.62, 23.73], [-2.34, 4.96, 23.73], [-4.68, 3.31, 23.73], [-2.32, 3.34, 26.11], [0.01, 8.3, 26.05], [2.36, 6.58, 26.13], [0.01, 6.62, 28.35], [-2.36, 4.95, 28.62], [0.06, 9.78, 28.55], [-1.48, 8.24, 43.3], [-0.35, 6.84, 42.05], [0.36, 8.44, 40.81], [-1.46, 8.29, 38.4], [-0.32, 6.88, 37.16], [0.39, 8.49, 35.91], [-1.46, 8.31, 33.48], [-0.32, 6.89, 32.29], [0.38, 8.46, 31.05], [-1.9, 11.25, 43.3], [-0.77, 9.84, 42.05], [-4.74, 4.83, 40.81], [-6.56, 4.68, 38.4], [-0.75, 9.89, 37.16], [-4.72, 4.88, 35.91], [-6.54, 4.7, 33.48], [-0.73, 9.91, 32.23], [-4.69, 4.92, 30.99], [-4.03, 6.44, 43.3], [-2.9, 5.03, 42.05], [-2.19, 6.64, 40.81], [-4.01, 6.48, 38.4], [-2.88, 5.08, 37.16], [-2.17, 6.68, 35.91], [-4.0, 6.5, 33.49], [-2.86, 5.11, 32.23], [-2.15, 6.72, 31.01], [-4.88, 12.45, 43.3], [-3.75, 11.05, 42.05], [-7.72, 6.03, 40.81], [-4.86, 12.5, 38.4], [-3.73, 11.09, 37.16], [-7.7, 6.08, 35.91], [-4.84, 12.53, 33.49], [-3.68, 11.13, 32.21], [-7.63, 6.16, 31.06], [-7.01, 7.64, 43.3], [-5.88, 6.23, 42.05], [-5.17, 7.84, 40.81], [-6.99, 7.68, 38.4], [-5.85, 6.28, 37.16], [-5.15, 7.89, 35.91], [-6.97, 7.72, 33.5], [-5.81, 6.32, 32.26], [-5.1, 7.95, 31.06], [-4.45, 9.44, 43.3], [-3.33, 8.04, 42.05], [-2.61, 9.64, 40.81], [-4.43, 9.49, 38.4], [-3.3, 8.09, 37.16], [-2.59, 9.69, 35.91], [-4.41, 9.53, 33.49], [-3.28, 8.13, 32.23], [-2.53, 9.73, 30.94], [1.5, 7.04, 43.3], [2.63, 5.63, 42.05], [3.34, 7.24, 40.81], [1.52, 7.08, 38.4], [2.65, 5.68, 37.16], [3.36, 7.28, 35.91], [1.53, 7.11, 33.51], [2.67, 5.72, 32.27], [3.37, 7.3, 31.01], [-0.62, 2.23, 43.3], [0.5, 0.82, 42.05], [1.21, 2.43, 40.81], [-0.61, 2.27, 38.4], [0.53, 0.87, 37.16], [1.24, 2.47, 35.91], [-0.6, 2.29, 33.49], [0.53, 0.9, 32.26], [1.27, 2.47, 31.0], [1.93, 4.03, 43.3], [-6.3, 9.24, 42.05], [-5.59, 10.85, 40.81], [1.95, 4.08, 38.4], [-6.28, 9.29, 37.16], [-5.57, 10.89, 35.91], [1.96, 4.09, 33.49], [-6.26, 9.34, 32.24], [-5.53, 10.97, 31.05], [-3.6, 3.43, 43.3], [-2.48, 2.02, 42.05], [-1.76, 3.63, 40.81], [-3.58, 3.47, 38.4], [-2.45, 2.07, 37.16], [-1.74, 3.67, 35.91], [-3.58, 3.5, 33.47], [-2.45, 2.09, 32.23], [-1.72, 3.7, 31.01], [-1.05, 5.23, 43.3], [0.08, 3.83, 42.05], [0.79, 5.43, 40.81], [-1.03, 5.28, 38.4], [0.1, 3.87, 37.16], [0.81, 5.48, 35.91], [-1.03, 5.29, 33.5], [0.11, 3.87, 32.25], [0.83, 5.49, 31.09]], "relaxed_positions_A": [[-2.34, 9.95, 7.3], [-4.68, 8.14, 7.28], [-2.34, 6.57, 7.1], [-4.68, 6.65, 9.63], [-7.02, 4.99, 9.66], [-4.68, 9.95, 9.64], [-2.34, 9.93, 12.03], [-4.68, 8.27, 12.03], [-2.34, 6.62, 12.03], [-4.68, 6.62, 14.37], [-7.02, 4.96, 14.37], [-4.68, 9.93, 14.37], [-2.34, 9.93, 16.71], [-4.68, 8.27, 16.71], [-2.34, 6.62, 16.71], [-4.68, 6.62, 19.05], [-7.02, 4.96, 19.05], [-4.68, 9.93, 19.05], [-2.34, 9.93, 21.39], [-4.68, 8.27, 21.39], [-2.34, 6.62, 21.39], [-4.68, 6.62, 23.73], [-2.34, 11.58, 23.73], [-4.68, 9.93, 23.73], [-2.34, 9.91, 26.08], [-4.71, 8.3, 26.01], [-2.35, 6.61, 26.08], [-4.73, 6.55, 28.27], [-2.28, 11.37, 28.59], [-4.65, 9.63, 28.57], [2.34, 3.33, 7.3], [-0.0, 1.53, 7.28], [-7.02, 6.57, 7.1], [0.0, 0.03, 9.63], [2.34, 4.99, 9.66], [-0.0, 3.33, 9.64], [2.34, 3.31, 12.03], [0.0, 1.65, 12.03], [-7.02, 6.62, 12.03], [0.0, 0.0, 14.37], [2.34, 4.96, 14.37], [0.0, 3.31, 14.37], [2.34, 3.31, 16.71], [0.0, 1.65, 16.71], [-7.02, 6.62, 16.71], [0.0, 0.0, 19.05], [2.34, 4.96, 19.05], [0.0, 3.31, 19.05], [2.34, 3.31, 21.39], [0.0, 1.65, 21.39], [-7.02, 6.62, 21.39], [0.0, 0.0, 23.73], [2.34, 4.96, 23.73], [0.0, 3.31, 23.73], [2.3, 3.33, 26.18], [-0.01, 1.64, 26.05], [-7.02, 6.57, 26.05], [-4.59, 13.0, 28.28], [2.31, 4.93, 28.64], [-0.14, 3.11, 28.52], [-2.34, 3.33, 7.3], [-0.0, 8.14, 7.28], [2.34, 6.57, 7.1], [0.0, 6.65, 9.63], [-2.34, 4.99, 9.66], [-4.68, 3.33, 9.64], [-2.34, 3.31, 12.03], [0.0, 8.27, 12.03], [2.34, 6.62, 12.03], [0.0, 6.62, 14.37], [-2.34, 4.96, 14.37], [-4.68, 3.31, 14.37], [-2.34, 3.31, 16.71], [0.0, 8.27, 16.71], [2.34, 6.62, 16.71], [0.0, 6.62, 19.05], [-2.34, 4.96, 19.05], [-4.68, 3.31, 19.05], [-2.34, 3.31, 21.39], [0.0, 8.27, 21.39], [2.34, 6.62, 21.39], [0.0, 6.62, 23.73], [-2.34, 4.96, 23.73], [-4.68, 3.31, 23.73], [-2.33, 3.33, 26.1], [0.01, 8.29, 26.01], [2.34, 6.56, 26.1], [0.0, 6.67, 28.34], [-2.37, 5.04, 28.55], [0.08, 9.81, 28.49], [-1.51, 8.26, 43.24], [-0.39, 6.86, 41.99], [0.33, 8.46, 40.75], [-1.49, 8.31, 38.34], [-0.36, 6.9, 37.09], [0.35, 8.51, 35.85], [-1.45, 8.35, 33.41], [-0.3, 6.93, 32.24], [0.41, 8.5, 30.98], [-1.94, 11.27, 43.24], [-0.81, 9.87, 41.99], [-4.78, 4.85, 40.75], [-6.6, 4.7, 38.34], [-0.79, 9.91, 37.09], [-4.76, 4.9, 35.85], [-6.54, 4.74, 33.39], [-0.73, 9.96, 32.15], [-4.67, 4.96, 30.92], [-4.07, 6.46, 43.24], [-2.94, 5.05, 41.99], [-2.23, 6.66, 40.75], [-4.05, 6.5, 38.34], [-2.91, 5.1, 37.09], [-2.2, 6.7, 35.85], [-3.98, 6.55, 33.41], [-2.84, 5.15, 32.16], [-2.12, 6.76, 30.95], [-4.92, 12.47, 43.24], [-3.79, 11.07, 41.99], [-7.76, 6.06, 40.75], [-4.9, 12.52, 38.34], [-3.76, 11.12, 37.09], [-7.74, 6.1, 35.85], [-4.82, 12.57, 33.41], [-3.67, 11.18, 32.13], [-7.61, 6.23, 30.96], [-7.04, 7.66, 43.24], [-5.92, 6.26, 41.99], [-5.2, 7.86, 40.75], [-7.02, 7.71, 38.34], [-5.89, 6.3, 37.09], [-5.18, 7.91, 35.85], [-6.96, 7.76, 33.41], [-5.8, 6.35, 32.19], [-5.09, 8.0, 30.98], [-4.49, 9.47, 43.24], [-3.36, 8.06, 41.99], [-2.65, 9.67, 40.75], [-4.47, 9.51, 38.34], [-3.34, 8.11, 37.09], [-2.63, 9.71, 35.85], [-4.4, 9.57, 33.41], [-3.27, 8.16, 32.16], [-2.53, 9.76, 30.86], [1.46, 7.06, 43.24], [2.59, 5.65, 41.99], [3.3, 7.26, 40.75], [1.48, 7.11, 38.34], [2.62, 5.7, 37.09], [3.33, 7.31, 35.85], [1.54, 7.15, 33.45], [2.68, 5.76, 32.21], [3.38, 7.36, 30.96], [-0.66, 2.25, 43.24], [0.46, 0.84, 41.99], [1.18, 2.45, 40.75], [-0.64, 2.29, 38.34], [0.49, 0.89, 37.09], [1.2, 2.49, 35.85], [-0.59, 2.33, 33.41], [0.54, 0.95, 32.17], [1.32, 2.51, 30.89], [1.89, 4.05, 43.24], [-6.34, 9.26, 41.99], [-5.63, 10.87, 40.75], [1.91, 4.1, 38.34], [-6.32, 9.31, 37.09], [-5.61, 10.92, 35.85], [1.96, 4.13, 33.41], [-6.23, 9.39, 32.19], [-5.54, 11.01, 30.97], [-3.64, 3.45, 43.24], [-2.51, 2.04, 41.99], [-1.8, 3.65, 40.75], [-3.62, 3.5, 38.34], [-2.49, 2.09, 37.09], [-1.78, 3.7, 35.85], [-3.57, 3.53, 33.4], [-2.43, 2.13, 32.19], [-1.73, 3.73, 30.92], [-1.09, 5.26, 43.24], [0.04, 3.85, 41.99], [0.75, 5.46, 40.75], [-1.07, 5.3, 38.34], [0.06, 3.9, 37.09], [0.77, 5.5, 35.85], [-1.03, 5.32, 33.42], [0.12, 3.92, 32.16], [0.86, 5.55, 31.03]], "largest_force_eV_per_A": 0.07}, "notes_on_the_results": {"warnings": ["Alone, the slab of ErAuSn has states deep in its gap, as a face that isn't fully reconstructed does. Its bare levels, the dipole and the work may therefore be far from a real surface's, and so may the line-up where the crystals hardly bond.", "r²SCAN all but closes ErAuSn's gap, so its edges are less sure.", "The Fermi level has reached r²SCAN's own conduction band, whose carriers hold it back, so the barriers are less sure. The edges are read just behind the relaxed atoms.", "A negative barrier's size isn't reliable, since the edges were corrected after the charge had settled, and the k-mesh misses the band's extremum. It means that there is little or no barrier, and that the other is about the gap."]}, "run_times": ["structure search with the learned potential PET-MAD and D3 (189 atoms): 194 s on 16 vCPUs (AMD EPYC).", "r²SCAN+rVV10 potentials and edges of a bulk crystal in our DFT code (3 atoms): 11 s on 16 vCPUs (AMD EPYC).", "HSE06 band edges of a bulk crystal in our DFT code (3 atoms): 78 s on 16 vCPUs (Intel Xeon).", "r²SCAN+rVV10 relaxation of a slab in our DFT code, 3 runs (90 to 189 atoms): 129 to 1,163 s each on 16 vCPUs (Intel Xeon).", "r²SCAN+rVV10 single point of a slab in our DFT code (189 atoms): 817 s on 60 vCPUs (Intel Xeon).", "r²SCAN+rVV10 single point of a slab in our DFT code, 2 runs (90 to 99 atoms): 145 to 209 s each on 16 vCPUs (Intel Xeon)."]}